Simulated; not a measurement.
{"formula": "Na2SiS3", "space_group": "P2_1/c", "property": "effective masses", "method": {"name": "r²SCAN without spin–orbit coupling or phonons, as the bare bands' conductivity masses, averaged over each edge's carriers at 300 K", "program": "Our DFT code and BoltzTraP2 26.3.1", "known_error": "In our tests against HSE06 with spin–orbit coupling, r²SCAN's mean masses were 8% off for the electrons of 12 semiconductors and 13% off for the holes of nine, which were mostly too light."}, "notes": ["A carrier's mass is the harmonic mean over directions.", "The distance to the next band is the least at one k-point, among the states within 0.1 eV of the edge.", "Coordinates of k are in the reciprocal axes of the conventional cell.", "The remaining notes are on the crystal's structure and ground state.", "The gap in r²SCAN is typically 20 to 30% too narrow, by our tests."], "caution": "Some of these results are doubtful; see the notes after them.", "structure": {"cell": {"a": 6.804, "b": 15.162, "c": 5.762, "beta": 113.89}, "sites": [["Na", "4e", 0.0555, 0.1666, 0.019], ["Na", "4e", 0.2849, 0.5331, 0.1596], ["Si", "4e", 0.4536, 0.1726, 0.6552], ["S", "4e", 0.1283, 0.1442, 0.554], ["S", "4e", 0.3309, 0.5712, 0.668], ["S", "4e", 0.4719, 0.6974, 0.1741]], "relaxed_in": "r²SCAN", "starting_structure": "a guess, made by putting other elements into another crystal's structure, and relaxing or resizing it with learned potentials"}, "values": {"electron_mass_mₑ": 1.3, "electron_masses_by_direction_mₑ": {"at 7° from the normal to the ab plane": 0.71, "at 7° from a": 1.8, "along b": 2.9}, "electron_density_of_states_mass_mₑ": 2.1, "effective_density_of_conduction_states_at_300_K_per_cm3": 7.5e+19, "conduction_bottom_at": "near k = (0.42, 0, −0.5)", "distance_to_the_next_conduction_band_eV": 0.0, "hole_mass_mₑ": 2.9, "hole_masses_by_direction_mₑ": {"along [10−1]": 2.0, "at 10° from [101]": 3.6, "along b": 3.9}, "hole_density_of_states_mass_mₑ": 5.8, "effective_density_of_valence_states_at_300_K_per_cm3": 3.5e+20, "valence_top_at": "Γ", "distance_to_the_next_valence_band_eV": 0.0}, "ground_state": {"method": "r²SCAN", "program": "our DFT code", "energy_above_hull_meV_per_atom": 0, "magnetic_order": "none"}, "notes_on_the_results": {"notes": ["HSE06 puts the conduction bottom at Γ, so the electrons' masses may differ from these.", "The remaining notes are on the crystal's structure and ground state.", "Only estimates put some other structures of this formula higher, so one may still be lower. They rest partly on a stored DFT result in ABINIT's r²SCAN, shifted by a fit to the scale of our DFT code's r²SCAN, and partly on a structure that a learned potential relaxed, and DFT didn't."]}, "run_times": {"this_property": ["Our DFT code, r²SCAN single point with band energies, 6 runs (24 atoms, 20 k-points): from 10 s (bands at 39 k-points) to 32 s (bands at 320 k-points) on 16 vCPUs (AMD EPYC), summing to 2.3 min.", "Our DFT code, r²SCAN single point with band energies (24 atoms, 20 k-points, bands at 1 k-point): 11 s on 4 vCPUs (AMD EPYC).", "BoltzTraP2, band interpolation and Boltzmann transport (24 atoms, 12 bands, 609 irreducible k-points): 19 s on 4 vCPUs (AMD EPYC).", "Together these used 39 vCPU-minutes."]}}